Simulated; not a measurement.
{"material": "Cmcm YGe(001) on P6₃mc GaN(10-10)", "family": "metals on semiconductors and insulators", "design": {"substrate": "GaN", "film": "YGe", "fit": 1}, "method": "One abrupt interface between two stoichiometric slabs in vacuum, at 0 K, with the film strained to the substrate. Indices are on the axes of each space group's standard setting. Each crystal was relaxed beforehand in r²SCAN+rVV10 in VASP. The learned potential PET-MAD ranked its faces and endings, and with D3 chose the arrangement, and but for magnetic metals and some other magnets set the film's thinning and inner displacements and each slab's far face, which DFT holds as they are. r²SCAN+rVV10 in our DFT code (PAW, 480 eV, dipole correction) relaxed up to 6 Å on each side of the interface, and the same atoms of each slab alone, for up to three pairs of endings. The values are those of the pair with the highest work of separation less the cost of its two cuts, which is the potential's less what the bare slabs gain in DFT. Band edges are those of the unstrained bulk crystals in HSE06, plus any spin–orbit shift from r²SCAN in VASP, lined up by the atoms' potentials in each slab's middle, and followed to the interface along any field there.", "check_against_measurements": {"summary": "The barriers were compared with published measurements on 249 pairs, whatever face was measured and with a pair's two barriers related by its measured gap, and were 0.45 eV off for electrons and 0.53 for holes (root mean square), with the largest misses on wide gaps. Their differences between two substrates under one metal beat predicting none, though for electrons only narrowly without the gaps of over 5 eV, but those between two metals on one substrate didn't: they were 0.44 eV off against 0.38, though 70% of those measured at 0.2 eV or more had the right sign. The works were compared with those of 62 pairs, mostly from liquid drops on ceramics or glass and then raised by 28% (the median by which the solid metals' calculated surface energies exceed their liquids' measured surface tensions), and were 0.76 J/m² too high on average, most of all on nitrides, SiC and diamond, and their differences were worse than predicting none (1.04 against 0.54 J/m²). The dipole is unchecked. Where two metals' barriers were calculated to differ by 0.65 eV or more, the measured difference was typically a third of that, so a ranking of metals is the calculation's, and may not hold in real contacts. The 25 electron barriers that were calculated at 0.6 eV or less, with 1.5 eV or more for holes, were 0.5 eV too low on average. About a fifth of the library was added after this comparison: most of its magnets, ordered alloys and semimetals, every crystal of over 24 atoms, and those with Pr, Nd or a noble gas. Eleven electron barriers with those metals, seven of them Cr's, were then 0.77 eV off, or 0.43 without Cr on BN, which was 2.2 eV too low. Three more were stopped unfinished.", "properties": {"electron barrier": {"bar": "missed, with an error in a change of substrate of 0.63 eV, against a bar of 0.40 and 1.31 for predicting no change", "least_change_taken_as_resolved": "0.65 eV"}, "hole barrier": {"bar": "missed, with an error in a change of substrate of 0.80 eV, against a bar of 0.40 and 1.71 for predicting no change", "least_change_taken_as_resolved": "0.8 eV"}}, "failed": {"a barrier's change between two metals on one substrate": "an error of 0.44 eV, against a bar of 0.40 and 0.38 for predicting no change", "work of separation": "an error in a change of 1.04 J/m², against a bar of 0.45 and 0.54 for predicting no change"}}, "known_limit": "Against measurements of liquid metals on crystals with a gap, this method's works of separation did worse than predicting no change. They are those of ideal, clean faces, and can be many times the measured ones, above all on diamond, SiC and nitrides.", "warnings": ["Nothing tests how far the two crystals would react in time, or whether this interface could be grown. Other faces, endings or oxygen contents can give very different values."], "substrate": {"formula": "GaN", "space_group": "P6_3mc", "lattice_lengths_A": [3.182, 3.182, 5.183], "face": "(10-10)", "cells_in_the_ending": 1, "outer_planes_before_relaxing": "GaN, GaN at 0.9 Å, GaN at 2.8 Å", "on_the_relaxed_bare_face": "each element's outermost atom lies at a depth of 0.0 Å for N and 0.2 Å for Ga", "hse06_gap_eV": 3.2, "r2scan_rvv10_gap_without_spin_orbit_coupling_eV": 2.32, "spin_orbit_coupling_included": true, "bare_ionisation_energy_eV": 6.54, "bare_electron_affinity_eV": 3.34}, "film": {"formula": "YGe", "space_group": "Cmcm", "lattice_lengths_A": [4.276, 10.685, 3.942], "face": "(001)", "cells_in_the_ending": 1, "outer_planes_before_relaxing": "YGe, YGe at 2.0 Å", "on_the_relaxed_bare_face": "each element's outermost atom lies at a depth of 0.0 Å for Ge and 0.1 Å for Y", "note": "The lattice lengths are the unstrained crystal's, and the bare levels the strained film's.", "bare_work_function_eV": 3.14}, "fit": "3 cells of YGe(001) on 4 of GaN(10-10), with [310] along [2-42-3], in 66.0 Å² and 148 atoms; the film is strained by −0.8% and −3.0% in the plane and +1.3% along its normal", "values": {"electron_barrier_eV": 0.93, "hole_barrier_eV": 2.27, "work_of_separation_J_per_m2": 2.44, "shortest_distance_across_A": 2.26, "interface_dipole_eV": -1.13}, "standard_errors": {}, "definitions": {"electron_barrier_eV": "The substrate's conduction edge less the Fermi level.", "hole_barrier_eV": "The Fermi level less the substrate's valence edge.", "work_of_separation_J_per_m2": "The energy to part the interface into two relaxed slabs, with the film still strained.", "shortest_distance_across_A": "The shortest distance between an atom of the substrate and one of the film.", "interface_dipole_eV": "How far joining raises the film's levels against the substrate's, from where a common vacuum level puts them."}, "search": ["the learned potential PET-MAD, with D3's dispersion, relaxed 32 placings, and has a work of separation of 2.62 J/m² for this one", "GaN ends, before relaxing and in one cell of its face, in GaN, GaN at 0.9 Å, GaN at 2.8 Å", "YGe ends, before relaxing and in one cell of its face, in YGe, YGe at 2.0 Å"], "other_endings": [], "bonding": "shortest distance across 2.26 Å (Y–N, the film's atom first); contacts within 1.17 times their covalent radii and 0.7 Å of both atoms' shortest: Y–N 6.1 per nm² at 2.26–2.45 Å, Ge–Ga 6.1 per nm² at 2.47–2.70 Å, Y–Ga 1.5 per nm² at 2.88 Å", "structure": {"cell_A": [[6.365, 5.183, 0.0], [-6.365, 5.183, 0.0], [0.0, 0.0, 43.2]], "symbols": "Ga N Ga N Ga N Ga N Ga N Ga N Ga N Ga N Ga N Ga N Ga N Ga N Ga N Ga N Ga N Ga N Ga N Ga N Ga N Ga N Ga N Ga N Ga N Ga N Ga N Ga N Ga N Ga N Ga N Ga N Ga N Ga N Ga N Ga N Ga N Ga N Ga N Ga N Ga N Ga N Ga N Ga N Ga N Ga N Ga N Ga N Ga N Ga N Ga N Ga N Ga N Ga N Ga N Ga N Ga N Ga N Y Ge Y Ge Y Ge Y Ge Y Ge Y Ge Y Ge Y Ge Y Ge Y Ge Y Ge Y Ge Y Ge Y Ge Y Ge Y Ge Y Ge Y Ge", "substrate_atoms": 112, "positions_from_the_learned_potential_A": [[-0.0, 10.2, 7.0], [0.0, 8.41, 6.74], [-1.59, 7.79, 7.54], [-1.59, 5.84, 7.62], [4.77, 5.16, 9.52], [-1.59, 8.41, 9.46], [3.18, 2.61, 10.37], [-3.18, 5.83, 10.38], [-0.0, 10.37, 12.22], [-0.0, 8.41, 12.22], [-1.59, 7.77, 13.14], [-1.59, 5.82, 13.14], [4.77, 5.18, 14.97], [-1.59, 8.41, 14.97], [-3.18, 7.77, 15.89], [-3.18, 5.82, 15.89], [-0.0, 10.37, 17.73], [-0.0, 8.41, 17.73], [-1.59, 7.77, 18.65], [-1.59, 5.82, 18.65], [4.76, 5.17, 20.46], [-1.59, 8.41, 20.51], [3.17, 2.59, 21.4], [-3.2, 5.82, 21.41], [0.0, 0.02, 23.12], [0.0, 8.43, 23.27], [-1.6, 7.78, 24.15], [-1.62, 5.83, 24.14], [3.18, 5.01, 7.0], [3.18, 3.22, 6.74], [1.59, 2.61, 7.54], [-4.77, 5.84, 7.62], [1.59, 5.16, 9.52], [1.59, 3.22, 9.46], [0.0, 2.61, 10.37], [-0.0, 0.65, 10.38], [3.18, 5.18, 12.22], [3.18, 3.23, 12.22], [1.59, 2.59, 13.14], [-4.77, 5.82, 13.14], [1.59, 5.18, 14.97], [1.59, 3.23, 14.97], [0.0, 2.59, 15.89], [0.0, 0.64, 15.89], [3.18, 5.18, 17.73], [3.18, 3.23, 17.73], [1.59, 2.59, 18.65], [-4.77, 5.82, 18.65], [1.59, 5.19, 20.48], [1.6, 3.24, 20.48], [0.0, 2.61, 21.36], [0.0, 0.65, 21.34], [3.23, 5.2, 23.24], [3.15, 3.24, 23.26], [1.55, 2.55, 24.14], [-4.83, 5.8, 24.22], [-3.18, 5.01, 7.0], [-3.18, 3.22, 6.74], [1.59, 7.79, 7.54], [1.59, 5.84, 7.62], [-4.77, 5.16, 9.52], [1.59, 8.41, 9.46], [0.0, 7.79, 10.37], [-0.0, 5.83, 10.38], [-3.18, 5.18, 12.22], [-3.18, 3.23, 12.22], [1.59, 7.77, 13.14], [1.59, 5.82, 13.14], [-4.77, 5.18, 14.97], [1.59, 8.41, 14.97], [0.0, 7.77, 15.89], [0.0, 5.82, 15.89], [-3.18, 5.18, 17.73], [-3.18, 3.23, 17.73], [1.59, 7.77, 18.65], [1.59, 5.82, 18.65], [-4.76, 5.17, 20.46], [1.59, 8.41, 20.51], [0.0, 7.75, 21.39], [0.0, 5.81, 21.42], [-3.23, 5.19, 23.24], [-3.15, 3.24, 23.26], [1.61, 7.78, 24.15], [1.62, 5.83, 24.13], [-0.0, 5.01, 7.0], [0.0, 3.22, 6.74], [-1.59, 2.61, 7.54], [4.77, 5.84, 7.62], [-1.59, 5.16, 9.52], [-1.59, 3.22, 9.46], [-3.18, 2.61, 10.37], [3.18, 5.83, 10.38], [-0.0, 5.18, 12.22], [-0.0, 3.23, 12.22], [-1.59, 2.59, 13.14], [4.77, 5.82, 13.14], [-1.59, 5.18, 14.97], [-1.59, 3.23, 14.97], [3.18, 7.77, 15.89], [3.18, 5.82, 15.89], [-0.0, 5.18, 17.73], [-0.0, 3.23, 17.73], [-1.59, 2.59, 18.65], [4.77, 5.82, 18.65], [-1.59, 5.19, 20.49], [-1.6, 3.24, 20.48], [-3.17, 2.59, 21.4], [3.2, 5.82, 21.41], [0.0, 5.19, 23.27], [0.0, 3.23, 23.19], [-1.55, 2.55, 24.14], [4.83, 5.8, 24.22], [0.0, 7.53, 36.43], [0.0, 4.44, 36.46], [2.12, 5.18, 34.43], [2.12, 8.06, 34.45], [0.0, 7.51, 32.41], [0.0, 4.63, 32.39], [2.13, 5.23, 30.42], [2.13, 8.12, 30.45], [0.0, 7.59, 28.47], [0.0, 4.71, 28.32], [2.14, 5.28, 26.25], [2.13, 8.2, 26.57], [-2.12, 2.35, 36.43], [4.25, 4.44, 36.46], [0.0, 10.36, 34.43], [0.0, 2.88, 34.45], [-2.12, 2.33, 32.41], [4.24, 4.63, 32.39], [0.0, 0.06, 30.44], [0.0, 2.94, 30.45], [-2.1, 2.41, 28.42], [4.29, 4.74, 28.34], [0.0, 0.06, 26.0], [0.0, 3.1, 26.37], [2.12, 2.35, 36.43], [-4.24, 4.44, 36.46], [-2.12, 5.18, 34.43], [-2.12, 8.06, 34.45], [2.12, 2.33, 32.41], [-4.24, 4.63, 32.39], [-2.12, 5.23, 30.42], [-2.13, 8.12, 30.45], [2.1, 2.41, 28.42], [-4.29, 4.74, 28.35], [-2.14, 5.28, 26.25], [-2.12, 8.2, 26.57]], "relaxed_positions_A": [[-0.0, 10.2, 7.0], [0.0, 8.41, 6.74], [-1.59, 7.79, 7.54], [-1.59, 5.84, 7.62], [4.77, 5.16, 9.52], [-1.59, 8.41, 9.46], [3.18, 2.61, 10.37], [-3.18, 5.83, 10.38], [0.0, 10.37, 12.22], [0.0, 8.41, 12.22], [-1.59, 7.77, 13.14], [-1.59, 5.82, 13.14], [4.77, 5.18, 14.97], [-1.59, 8.41, 14.97], [-3.18, 7.77, 15.89], [-3.18, 5.82, 15.89], [0.0, 10.37, 17.73], [0.0, 8.41, 17.73], [-1.59, 7.77, 18.65], [-1.59, 5.82, 18.65], [4.76, 5.17, 20.47], [-1.59, 8.41, 20.5], [3.16, 2.59, 21.42], [-3.2, 5.82, 21.4], [0.0, 0.03, 23.13], [0.0, 8.44, 23.28], [-1.62, 7.78, 24.18], [-1.62, 5.83, 24.13], [3.18, 5.01, 7.0], [3.18, 3.22, 6.74], [1.59, 2.61, 7.54], [-4.77, 5.84, 7.62], [1.59, 5.16, 9.52], [1.59, 3.22, 9.46], [0.0, 2.61, 10.37], [-0.0, 0.65, 10.38], [3.18, 5.18, 12.22], [3.18, 3.23, 12.22], [1.59, 2.59, 13.14], [-4.77, 5.82, 13.14], [1.59, 5.18, 14.97], [1.59, 3.23, 14.97], [0.0, 2.59, 15.89], [0.0, 0.64, 15.89], [3.18, 5.18, 17.73], [3.18, 3.23, 17.73], [1.59, 2.59, 18.65], [-4.77, 5.82, 18.65], [1.59, 5.19, 20.5], [1.6, 3.24, 20.47], [0.0, 2.61, 21.36], [0.0, 0.65, 21.33], [3.23, 5.2, 23.25], [3.14, 3.24, 23.26], [1.53, 2.56, 24.17], [-4.83, 5.81, 24.2], [-3.18, 5.01, 7.0], [-3.18, 3.22, 6.74], [1.59, 7.79, 7.54], [1.59, 5.84, 7.62], [-4.77, 5.16, 9.52], [1.59, 8.41, 9.46], [0.0, 7.79, 10.37], [-0.0, 5.83, 10.38], [-3.18, 5.18, 12.22], [-3.18, 3.23, 12.22], [1.59, 7.77, 13.14], [1.59, 5.82, 13.14], [-4.77, 5.18, 14.97], [1.59, 8.41, 14.97], [0.0, 7.77, 15.89], [0.0, 5.82, 15.89], [-3.18, 5.18, 17.73], [-3.18, 3.23, 17.73], [1.59, 7.77, 18.65], [1.59, 5.82, 18.65], [-4.76, 5.17, 20.47], [1.59, 8.41, 20.5], [0.0, 7.76, 21.42], [0.0, 5.82, 21.41], [-3.23, 5.2, 23.25], [-3.14, 3.24, 23.26], [1.62, 7.78, 24.18], [1.62, 5.83, 24.13], [-0.0, 5.01, 7.0], [0.0, 3.22, 6.74], [-1.59, 2.61, 7.54], [4.77, 5.84, 7.62], [-1.59, 5.16, 9.52], [-1.59, 3.22, 9.46], [-3.18, 2.61, 10.37], [3.18, 5.83, 10.38], [0.0, 5.18, 12.22], [0.0, 3.23, 12.22], [-1.59, 2.59, 13.14], [4.77, 5.82, 13.14], [-1.59, 5.18, 14.97], [-1.59, 3.23, 14.97], [3.18, 7.77, 15.89], [3.18, 5.82, 15.89], [0.0, 5.18, 17.73], [0.0, 3.23, 17.73], [-1.59, 2.59, 18.65], [4.77, 5.82, 18.65], [-1.59, 5.19, 20.5], [-1.6, 3.24, 20.47], [-3.16, 2.59, 21.42], [3.2, 5.83, 21.4], [0.0, 5.19, 23.28], [0.0, 3.24, 23.17], [-1.53, 2.56, 24.17], [4.83, 5.81, 24.2], [0.0, 7.58, 36.42], [0.0, 4.49, 36.46], [2.12, 5.23, 34.42], [2.12, 8.11, 34.44], [0.0, 7.56, 32.4], [0.0, 4.68, 32.39], [2.12, 5.19, 30.4], [2.13, 8.05, 30.45], [0.0, 7.53, 28.48], [0.0, 4.64, 28.29], [2.14, 5.24, 26.25], [2.14, 8.15, 26.57], [-2.12, 2.4, 36.42], [4.25, 4.49, 36.46], [0.0, 10.41, 34.42], [0.0, 2.93, 34.44], [-2.12, 2.38, 32.4], [4.24, 4.68, 32.39], [0.0, 0.02, 30.42], [0.0, 2.86, 30.45], [-2.1, 2.35, 28.44], [4.3, 4.67, 28.36], [0.0, 0.02, 26.01], [0.0, 3.03, 26.34], [2.12, 2.4, 36.42], [-4.24, 4.49, 36.46], [-2.12, 5.23, 34.42], [-2.12, 8.11, 34.44], [2.12, 2.38, 32.4], [-4.24, 4.68, 32.39], [-2.12, 5.19, 30.4], [-2.13, 8.05, 30.45], [2.1, 2.35, 28.44], [-4.29, 4.67, 28.36], [-2.14, 5.24, 26.25], [-2.14, 8.15, 26.57]], "largest_force_eV_per_A": 0.069}, "run_times": ["structure search with the learned potential PET-MAD and D3 (148 atoms): 266 s on 16 vCPUs (AMD EPYC).", "r²SCAN+rVV10 potentials and edges of a bulk crystal in our DFT code (4 atoms): 6 s on 16 vCPUs (Intel Xeon).", "HSE06 band edges of a bulk crystal in our DFT code (4 atoms): 9 s on 16 vCPUs (Intel Xeon).", "r²SCAN+rVV10 relaxation of a slab in our DFT code, 3 runs (36 to 148 atoms): 34 to 289 s each on 16 vCPUs (AMD EPYC).", "r²SCAN+rVV10 single point of a slab in our DFT code, 3 runs (36 to 148 atoms): 22 to 191 s each on 16 vCPUs (AMD EPYC)."]}